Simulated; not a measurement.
{"property": "nucleation of a metal on a surface: a small cluster, flat against heaped", "metal": "Ni", "atoms": 5, "substrate": "hydroxylated monoclinic HfO₂(-111), with 2.3 terminal OH and 2.3 bridging OH per nm²", "series": ["Ni clusters on hydroxylated monoclinic HfO₂(-111), with 2.3 terminal OH and 2.3 bridging OH per nm², by the number of atoms", "Clusters of 5 atoms on hydroxylated monoclinic HfO₂(-111), with 2.3 terminal OH and 2.3 bridging OH per nm², by the metal", "Clusters of 5 Ni atoms, by the substrate"], "slab": "The slab was cut from the bulk crystal, with 3 trilayers, of which the lowest is held. Water was split on it, at places that were sought with the learned potential PET-MAD and ranked in r²SCAN+rVV10. Its back has the same ending, which is held too. Its cell has 126 atoms. A terminal OH can lean over to bridge two Hf at almost no change of energy, so an adsorbate can move it. On the like face of ZrO₂ every OH is bridging.", "method": "Plane-wave PAW DFT, with a dipole correction, a 2×2 k-mesh and 0.03 eV of Gaussian smearing, from which the energies are extrapolated to none. r²SCAN+rVV10 (cutoff 570 eV) chose the structures. PBEsol (510 eV) and rev-vdW-DF2 (510 eV) relaxed those again wherever they give a value, with no wider search. All are on r²SCAN+rVV10's lattice. In the DFT code each final energy had a search for lower electronic states with collinear spins, which doesn't try every magnetic order. There is no spin–orbit, zero-point or thermal term, and no vibrations were calculated. The free atom is in each method's lowest state, which needn't be the real atom's.", "search": "The learned potentials PET-MAD-S v1.6.0 and PET-OMat-S v1.0.0 (with D3) and a third one relaxed 470 random, grown and altered starts, and any that split or came within 4.3 Å of its periodic image was dropped. r²SCAN+rVV10 at 450 eV on a 1×1 k-mesh shifted off Γ began to relax 26 of their low structures, and went on with 9, of which 4 had the full settings. A potential also chose some of the relaxations' steps, but every structure here ends on DFT's own forces (at most 0.06 eV/Å, or 0.08 in the other relaxed methods).", "definitions": "A cluster is heaped if an atom sits on top of others, or stands over 1.2 Å above one and clearly further from the slab, so an upright one counts. Any other is called flat, and can be tilted, puckered or even three-dimensional. Either may be a saddle. One under which a bond of the slab has parted counts apart, as reacted. Reactions, alloying and defects weren't searched for. But for their difference, the energies are of the lower of flat and heaped, and a positive binding is a gain.", "known_errors": "This method missed our own marks against measurements. In r²SCAN+rVV10, dimers' binding on metals had a median error of 47% (0.09 eV; always guessing the measured median gives 34%), too strong in 6 of 14, with the right sign in 10 of 11 changes over 0.1 eV. Lone atoms' binding, nearly all on metals, had a median error of 26% (0.53 eV; always guessing the measured median gives 15%), too strong in 21 of 26, with the right sign in 48 of 62 changes over 0.1 eV. Whether the flat cluster of six is the lower gave the observed wetting in 50 of 59 pairs, and wrongly said 'wets' in 9 and 'does not wet' in 0, while guessing that metals alone are wetted gets 50. No nitride, silica or passivated face was among these. A search of twice the effort from another seed, on 25 random pairs of this sort, ended over 0.1 eV lower for 8 of 129 structures and as much higher for 1 (by at most 1.2 eV, or 11% of that one's binding against free atoms). It found 6 forms that the first hadn't, and missed 3. With a denser mesh (and a metal one layer thicker) or a wider sheet, the binding per atom of 12 clusters of four against free atoms moved by at most 0.09 eV (2%). Heaped less flat moved by at most 0.11 eV (10% of its mean size), but for one case whose new search missed the lowest heap, by 2.0 eV.", "doubts": ["Some of these results are doubtful; see the notes after them."], "energies_eV": {"heaped less flat, for the whole cluster (positive if flat is lower)": {"r²SCAN+rVV10": -0.09, "PBEsol": -0.56, "rev-vdW-DF2": -0.42}, "binding per atom, against lone adatoms": {"r²SCAN+rVV10": 0.41, "PBEsol": 0.29, "rev-vdW-DF2": 0.28}, "binding of the last atom, against a lone adatom": {"r²SCAN+rVV10": 0.64, "PBEsol": 0.58, "rev-vdW-DF2": 0.43}, "energy per atom over the bulk metal": {"r²SCAN+rVV10": 1.69, "PBEsol": 1.75, "rev-vdW-DF2": 1.61}, "binding per atom, against free atoms": {"r²SCAN+rVV10": 3.16, "PBEsol": 3.71, "rev-vdW-DF2": 3.26}, "binding against two clusters, of 3 and 2 atoms": {"r²SCAN+rVV10": 1.28, "rev-vdW-DF2": 1.81}}, "agreement_on_the_sign": {"heaped less flat, for the whole cluster (positive if flat is lower)": "all 3 methods agree", "binding per atom, against lone adatoms": "all 3 methods agree"}, "reacted_over_the_lowest_intact_in_r²SCAN+rVV10_eV": 0.16, "structures_in_r²SCAN+rVV10": {"surface_cell_ang": [[11.87, 0.0], [-4.94, 11.03]], "flat": {"shape": "planar", "raised_atoms": 0, "distances_between_neighbours_ang": [2.23, 2.25, 2.31, 2.36, 2.38, 2.46, 2.65], "each_atom's_nearest_in_the_slab_ang": ["O 1.96", "O 2.00", "O 1.89", "O 2.04, O 2.07", "O 2.14, H 2.25"], "heights_over_the_clean_slab's_highest_atom_but_H_ang": [0.61, 0.64, 0.6, 0.44, 0.82], "largest_move_of_a_slab_atom_but_H_ang": 0.73, "bader_charge_e": 0.45, "atoms'_Hirshfeld_moments_muB": [1.1, 0.8, 0.6, 0.9, 0.7], "moment_of_the_cell_muB": 4.0, "highest_filled_and_lowest_empty_level_on_the_mesh_from_the_vacuum_eV": [-3.82, -2.86], "binding_within_the_cluster_lifted_off_and_frozen_eV": 9.77, "binding_of_that_frozen_cluster_to_the_slab_eV": 5.94, "distance_to_its_periodic_image_ang": 7.8, "atoms_from_its_middle_ang": ["Ni -0.65 0.15 -0.01", "Ni 1.44 0.98 0.02", "Ni -1.32 -2.12 -0.03", "Ni -0.31 2.58 -0.18", "Ni 0.84 -1.60 0.20"], "nearest_slab_atoms_ang": ["O -2.70 -3.34 -0.44", "O -0.84 0.04 -1.96", "O 3.16 0.12 -0.53", "O -1.98 3.71 -0.46", "O 0.03 3.68 -1.91", "O 2.15 -2.61 -1.16", "H 2.76 -1.88 -0.95", "Hf 0.24 -1.83 -2.21", "H -3.49 -3.45 0.10", "Hf 0.48 1.58 -2.46", "H 3.93 0.14 0.05", "H -2.74 3.79 0.13", "O -0.61 -3.85 -2.08", "H -3.06 1.57 -0.75", "H 2.25 3.89 -0.67", "O 1.58 -0.26 -2.63", "O 2.49 2.17 -2.52", "Hf -2.66 -3.34 -2.52", "Hf -2.04 4.00 -2.54", "O -3.64 0.97 -1.24", "O -1.62 2.07 -3.25"]}, "heaped": {"shape": "three-dimensional", "raised_atoms": 1, "distances_between_neighbours_ang": [2.23, 2.24, 2.26, 2.28, 2.29, 2.29, 2.4, 2.41, 3.11], "each_atom's_nearest_in_the_slab_ang": ["O 2.02, O 2.03", "O 1.95", "O 1.96", "O 2.00", "O 3.85"], "heights_over_the_clean_slab's_highest_atom_but_H_ang": [0.17, 0.83, 0.49, 0.78, 2.11], "largest_move_of_a_slab_atom_but_H_ang": 2.29, "bader_charge_e": 0.3, "atoms'_Hirshfeld_moments_muB": [0.8, 0.8, 0.7, 0.9, 0.8], "moment_of_the_cell_muB": 4.0, "highest_filled_and_lowest_empty_level_on_the_mesh_from_the_vacuum_eV": [-3.49, -2.83], "binding_within_the_cluster_lifted_off_and_frozen_eV": 10.8, "binding_of_that_frozen_cluster_to_the_slab_eV": 5.0, "distance_to_its_periodic_image_ang": 9.5, "atoms_from_its_middle_ang": ["Ni -1.07 0.96 -0.71", "Ni 1.24 -1.02 -0.05", "Ni -1.14 -1.26 -0.38", "Ni 1.24 1.21 -0.10", "Ni -0.27 0.11 1.23"], "nearest_slab_atoms_ang": ["O 2.57 -2.22 -0.80", "O -1.50 -2.42 -1.92", "O 1.99 2.50 -1.42", "O -1.52 2.89 -1.13", "O -0.53 1.35 -2.63", "H 3.39 -2.23 -0.29", "Hf -0.16 -0.70 -2.69", "H 2.53 3.28 -1.06", "H -3.67 -0.69 -0.98", "H -1.92 3.52 -0.52", "Hf -2.62 1.80 -2.83", "O 1.84 -0.08 -2.79", "O 0.93 -2.52 -2.83", "Hf 0.24 3.35 -2.49", "O -2.29 -0.28 -3.48", "O -4.29 -1.27 -1.47", "H 1.85 -4.17 -1.05"]}, "reacted": {"shape": "three-dimensional", "distances_between_neighbours_ang": [2.24, 2.24, 2.27, 2.29, 2.3, 2.31, 2.34, 2.45, 3.09], "each_atom's_nearest_in_the_slab_ang": ["O 1.91", "O 1.98, O 1.99", "O 1.91", "O 1.90", "O 3.69"], "heights_over_the_clean_slab's_highest_atom_but_H_ang": [0.48, 0.24, 0.65, 0.62, 2.06], "slab_bonds_parted": {"H–O": 1}, "largest_move_of_a_slab_atom_but_H_ang": 0.38, "bader_charge_e": 0.34, "atoms'_Hirshfeld_moments_muB": [0.2, 0.7, 0.4, 0.6, 0.5], "moment_of_the_cell_muB": 2.0, "highest_filled_and_lowest_empty_level_on_the_mesh_from_the_vacuum_eV": [-3.31, -2.57], "distance_to_its_periodic_image_ang": 9.3, "atoms_from_its_middle_ang": ["Ni -1.09 -1.37 -0.33", "Ni -1.04 1.07 -0.57", "Ni 1.19 -1.02 -0.16", "Ni 1.17 1.26 -0.19", "Ni -0.23 0.06 1.25"], "nearest_slab_atoms_ang": ["O 1.89 2.48 -1.46", "O 2.47 -2.31 -0.77", "O -1.69 -2.41 -1.82", "O -0.79 1.38 -2.52", "O -2.99 1.42 -0.79", "H 3.30 -2.31 -0.28", "Hf -0.30 -0.69 -2.59", "H -3.40 1.96 -0.12", "O 1.67 -0.10 -2.84", "H 2.65 3.74 -0.88", "H -3.90 -0.52 -0.96", "Hf -2.87 1.76 -2.85", "O 0.76 -2.55 -2.80", "Hf 0.18 3.29 -2.41", "Hf 2.75 -1.94 -2.83", "H 1.68 -4.19 -0.95", "Hf 2.88 1.52 -3.04"]}}, "lone_adatom": {"binding_against_the_free_atom_eV": {"r²SCAN+rVV10": 2.76, "PBEsol": 3.42, "rev-vdW-DF2": 2.98}, "in_r²SCAN+rVV10": {"each_atom's_nearest_in_the_slab_ang": ["O 1.85, O 1.89"], "heights_over_the_clean_slab's_highest_atom_but_H_ang": [-0.11], "largest_move_of_a_slab_atom_but_H_ang": 1.25, "bader_charge_e": 0.19, "atoms'_Hirshfeld_moments_muB": [0.0], "moment_of_the_cell_muB": 0.0, "highest_filled_and_lowest_empty_level_on_the_mesh_from_the_vacuum_eV": [-4.42, -2.06]}}, "free_atom's_unpaired_electrons": {"r²SCAN+rVV10": 2.0, "PBEsol": 2.0, "rev-vdW-DF2": 2.0, "HSE06+D3(BJ)": 2.0}, "bulk_metal_cohesive_energy_eV": {"r²SCAN+rVV10": 4.85, "PBEsol": 5.46, "rev-vdW-DF2": 4.88}, "clean_slab_in_r²SCAN+rVV10": {"band_edges_from_the_vacuum_on_a_2x2_mesh_through_Gamma_eV": [-7.01, -2.15]}, "other_runs": "Those of the lone adatom, the clean slab and the other references are in this pair's record of two atoms, and each smaller cluster's in its own.", "notes_on_the_results": {"doubts": ["With 3 Ni a reacted structure lies lower in r²SCAN+rVV10, so the intact ones that the energies use are only metastable.", "The program questioned the state or energy of the free atom in rev-vdW-DF2 (unconfirmed_state)."]}, "run_times": ["relaxations with a learned potential, and not DFT, 5 runs (131 atoms): 2 to 33 s each on one shared H100.", "search for a cluster's structures on the learned potential PET-MAD-S v1.6.0 (131 atoms): 819 s on 8 vCPUs (Intel Xeon).", "search for a cluster's structures on the learned potential PET-OMat-S v1.0.0 (131 atoms): 1,144 s on 8 vCPUs (AMD EPYC).", "r²SCAN+rVV10 points of a first look at a cluster, in the DFT code, 14 runs (131 atoms): 245 to 848 s each on 8 vCPUs (AMD EPYC, Intel Xeon).", "r²SCAN+rVV10 points of a first look at a cluster (first steps chosen on PET-OMat-S v1.0.0, corrected to them), in the DFT code, 5 runs (131 atoms): 342 to 1,222 s each on 8 vCPUs (AMD EPYC, Intel Xeon).", "r²SCAN+rVV10 points of a first look at a cluster (first steps chosen on PET-MAD-S v1.6.0, corrected to them), in the DFT code, 7 runs (131 atoms): 292 to 959 s each on 8 vCPUs (AMD EPYC, Intel Xeon).", "r²SCAN+rVV10 points that relax a cluster (first steps chosen on PET-OMat-S v1.0.0, corrected to them), in the DFT code, 2 runs (131 atoms): 753 to 1,026 s each on 8 vCPUs (AMD EPYC).", "r²SCAN+rVV10 points that relax a cluster, in the DFT code, 5 runs (131 atoms): 332 to 686 s each on 8 vCPUs (AMD EPYC).", "r²SCAN+rVV10 points that relax a cluster (first steps chosen on PET-MAD-S v1.6.0, corrected to them), in the DFT code, 2 runs (131 atoms): 560 to 595 s each on 8 vCPUs (Intel Xeon).", "r²SCAN+rVV10 points that relax a cluster, with the search for lower states (first steps chosen on PET-OMat-S v1.0.0, corrected to them), in the DFT code (131 atoms): 6,719 s on 16 vCPUs (Intel Xeon).", "r²SCAN+rVV10 points that relax a cluster, with the search for lower states, in the DFT code, 2 runs (131 atoms): 4,212 to 6,774 s each on 16 vCPUs (AMD EPYC).", "r²SCAN+rVV10 points that relax a cluster, with the search for lower states (first steps chosen on PET-MAD-S v1.6.0, corrected to them), in the DFT code (131 atoms): 2,642 s on 16 vCPUs (AMD EPYC).", "PBEsol points that relax a cluster, with the search for lower states (first steps chosen on PET-OMat-S v1.0.0, corrected to them), in the DFT code (131 atoms): 1,677 s on 16 vCPUs (AMD EPYC).", "rev-vdW-DF2 points that relax a cluster, with the search for lower states (first steps chosen on PET-OMat-S v1.0.0, corrected to them), in the DFT code (131 atoms): 2,274 s on 16 vCPUs (AMD EPYC).", "r²SCAN+rVV10 single points of a cluster lifted off its slab, with the search for lower states, in the DFT code, 2 runs (5 atoms): 335 to 577 s each on 8 vCPUs (AMD EPYC 9755).", "PBEsol points that relax a cluster, with the search for lower states, in the DFT code (131 atoms): 1,341 s on 16 vCPUs (AMD EPYC).", "rev-vdW-DF2 points that relax a cluster, with the search for lower states, in the DFT code (131 atoms): 3,657 s on 16 vCPUs (Intel Xeon)."]}